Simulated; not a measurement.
{"formula": "FrGdZnS3", "space_group": "Cmcm", "property": "magnetic ground state among collinear orders", "method": {"name": "r²SCAN+rVV10", "program": "dft", "known_error": "On compounds whose moments are Gd's in our tests, it told rightly whether a magnet has a net moment or is an antiferromagnet in 74 of 88, and gave a net moment to 14 of the 68 antiferromagnets."}, "notes": ["The moments are spins alone, and a site's is that within a sphere whose radius is about 0.4 of its atom's shortest bond.", "The values with spin–orbit coupling rest on a further run, with no atom moved and the spins started along c. All the others leave it out.", "Nearly all the compounds of Fr from which the hull is built are copies of like elements' compounds, so a missing competing phase is likelier than usual.", "The gap in r²SCAN+rVV10 is typically 20 to 30% too narrow, by our tests."], "caution": "Some of these results are doubtful; see the notes after them.", "structure": {"cell": {"a": 4.033, "b": 15.574, "c": 10.632}, "sites": [["Fr", "4c", 0, 0.2618, 0.25], ["Gd", "4a", 0, 0, 0], ["Zn", "4c", 0, 0.5411, 0.25], ["S", "4c", 0, 0.9519, 0.25], ["S", "8f", 0, 0.3857, 0.562]], "relaxed_in": "r²SCAN+rVV10", "starting_structure": "a guess, made by putting other elements into another crystal's structure, with its cell estimated from like compounds, by learned potentials and a fit to DFT's volumes"}, "values": {"magnetic_order": "antiferromagnetic", "kind_of_order_is_decided_in_this_method": true, "net_moment_μB_per_formula_unit": 0.0, "site_moments_μB": {"Gd": [6.96, -6.96]}, "with_spin_orbit": {"sizes_of_spin_moments_μB": {"Gd": 6.93}}, "without_it_on_the_same_k_points": {"sizes_of_spin_moments_μB": {"Gd": 6.96}}, "list_of_orders": [{"order": "the ground state's order (spins opposed in all of the Gd–Gd pairs at 4.03 Å, all at 5.32 Å and half at 8.04 Å)", "energy_meV_per_magnetic_atom": -2.7}, {"order": "spins opposed in all of the Gd–Gd pairs at 4.03 Å, half at 5.32 Å and half at 8.04 Å", "energy_meV_per_magnetic_atom": -2.1}, {"order": "spins opposed in all of the Gd–Gd pairs at 4.03 Å, none at 5.32 Å and half at 8.04 Å", "energy_meV_per_magnetic_atom": -1.5}, {"order": "spins opposed in none of the Gd–Gd pairs at 4.03 Å, all at 5.32 Å and all at 8.04 Å", "energy_meV_per_magnetic_atom": -1.2}, {"order": "parallel spins", "energy_meV_per_magnetic_atom": 0}]}, "ground_state": {"method": "r²SCAN+rVV10", "program": "dft", "energy_above_hull_meV_per_atom": 0}, "notes_on_the_results": {"notes": ["By their coarse meshes of k-points, the list's energies can be several meV off.", "Spins are opposed in all of the Gd–Gd pairs at 4.03 Å and in all at 5.32 Å. The spins form alternating (112) layers, 3.1 Å apart. The pairs that S bridges at over 140° are Gd–S–Gd at 5.32 Å (148°), all opposed.", "This is the lowest state found from nine collinear starts. The list's distances and energies, per Gd, are from rougher runs with fewer k-points, on the structure relaxed from parallel spins. With the full k-points, and relaxed only where that promised a gain, this state lies 2.6 meV per Gd below parallel spins. Relaxing this order promised next to no gain, so its structure is the one to which the parallel start relaxed. The list leaves out further states, from −1.2 up."]}}